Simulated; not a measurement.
{"material": "Pm-3m VRh₃(100) on P2/c GdTaO₄(001)", "family": "metals on semiconductors and insulators", "design": {"substrate": "GdTaO4", "film": "VRh3", "fit": 1}, "method": "One abrupt interface between two stoichiometric slabs in vacuum, at 0 K, with the film strained to the substrate. Indices are on the axes of each space group's standard setting. Each crystal was relaxed beforehand in r²SCAN+rVV10 in VASP. The learned potential PET-MAD ranked its faces and endings, and with D3 chose the arrangement, and but for magnetic metals and some other magnets set the film's thinning and inner displacements and each slab's far face, which DFT holds as they are. r²SCAN+rVV10 in our DFT code (PAW, 480 eV, dipole correction) relaxed up to 6 Å on each side of the interface, and the same atoms of each slab alone, for up to three pairs of endings. The values are those of the pair with the highest work of separation less the cost of its two cuts, which is the potential's less what the bare slabs gain in DFT. Band edges are those of the unstrained bulk crystals in HSE06, plus any spin–orbit shift from r²SCAN in VASP, lined up by the atoms' potentials in each slab's middle, and followed to the interface along any field there.", "check_against_measurements": {"summary": "The barriers were compared with published measurements on 249 pairs, whatever face was measured and with a pair's two barriers related by its measured gap, and were 0.45 eV off for electrons and 0.53 for holes (root mean square), with the largest misses on wide gaps. Their differences between two substrates under one metal beat predicting none, though for electrons only narrowly without the gaps of over 5 eV, but those between two metals on one substrate didn't: they were 0.44 eV off against 0.38, though 70% of those measured at 0.2 eV or more had the right sign. The works were compared with those of 62 pairs, mostly from liquid drops on ceramics or glass and then raised by 28% (the median by which the solid metals' calculated surface energies exceed their liquids' measured surface tensions), and were 0.76 J/m² too high on average, most of all on nitrides, SiC and diamond, and their differences were worse than predicting none (1.04 against 0.54 J/m²). The dipole is unchecked. Where two metals' barriers were calculated to differ by 0.65 eV or more, the measured difference was typically a third of that, so a ranking of metals is the calculation's, and may not hold in real contacts. The 25 electron barriers that were calculated at 0.6 eV or less, with 1.5 eV or more for holes, were 0.5 eV too low on average. About a fifth of the library was added after this comparison: most of its magnets, ordered alloys and semimetals, every crystal of over 24 atoms, and those with Pr, Nd or a noble gas. Eleven electron barriers with those metals, seven of them Cr's, were then 0.77 eV off, or 0.43 without Cr on BN, which was 2.2 eV too low. Three more were stopped unfinished.", "properties": {"electron barrier": {"bar": "missed, with an error in a change of substrate of 0.63 eV, against a bar of 0.40 and 1.31 for predicting no change", "least_change_taken_as_resolved": "0.65 eV"}, "hole barrier": {"bar": "missed, with an error in a change of substrate of 0.80 eV, against a bar of 0.40 and 1.71 for predicting no change", "least_change_taken_as_resolved": "0.8 eV"}}, "failed": {"a barrier's change between two metals on one substrate": "an error of 0.44 eV, against a bar of 0.40 and 0.38 for predicting no change", "work of separation": "an error in a change of 1.04 J/m², against a bar of 0.45 and 0.54 for predicting no change"}}, "known_limit": "Against measurements of liquid metals on crystals with a gap, this method's works of separation did worse than predicting no change. They are those of ideal, clean faces, and can be many times the measured ones, above all on diamond, SiC and nitrides. Where our DFT code holds a lanthanide's 4f shell in the core, it uses pslibrary's PAW files with an added f projector. That projector was set by agreement with VASP, so a repeat in VASP isn't wholly independent.", "warnings": ["The 4f electrons of Gd are held in the core, as for a trivalent atom, by pslibrary's PAW files with an added f projector that was set by agreement with VASP.", "Nothing tests how far the two crystals would react in time, or whether this interface could be grown. Other faces, endings or oxygen contents can give very different values."], "caution": "Some of these results are doubtful; see the notes after them.", "substrate": {"formula": "GdTaO4", "space_group": "P2/c", "lattice_lengths_A": [5.141, 5.462, 5.326], "face": "(001)", "cells_in_the_ending": 1, "outer_planes_before_relaxing": "O, O at 0.5 Å, GdTa at 1.3 Å, O at 2.1 Å (the cut goes through a plane of O₂, and leaves it partly filled, with O)", "on_the_relaxed_bare_face": "each element's outermost atom lies at a depth of 0.0 Å for O, 1.1 Å for Gd and 1.1 Å for Ta", "hse06_gap_eV": 5.6, "r2scan_rvv10_gap_without_spin_orbit_coupling_eV": 4.54, "spin_orbit_coupling_included": true, "bare_ionisation_energy_eV": 8.46, "bare_electron_affinity_eV": 2.85}, "film": {"formula": "VRh3", "space_group": "Pm-3m", "lattice_lengths_A": [3.769, 3.769, 3.769], "face": "(100)", "cells_in_the_ending": 1, "outer_planes_before_relaxing": "VRh, Rh₂ at 1.9 Å", "on_the_relaxed_bare_face": "each element's outermost atom lies at a depth of 0.0 Å for Rh and 0.3 Å for V", "note": "The lattice lengths are the unstrained crystal's, and the bare levels the strained film's.", "bare_work_function_eV": 5.04}, "fit": "2 cells of VRh₃(100) on 1 of GdTaO₄(001), with [01-1] along [100], in 28.1 Å² and 74 atoms; the film is strained by +2.5% and −3.6% in the plane and +0.6% along its normal", "values": {"electron_barrier_eV": 1.78, "hole_barrier_eV": 3.82, "work_of_separation_J_per_m2": 2.58, "shortest_distance_across_A": 1.85, "interface_dipole_eV": 0.41}, "standard_errors": {}, "definitions": {"electron_barrier_eV": "The substrate's conduction edge less the Fermi level.", "hole_barrier_eV": "The Fermi level less the substrate's valence edge.", "work_of_separation_J_per_m2": "The energy to part the interface into two relaxed slabs, with the film still strained.", "shortest_distance_across_A": "The shortest distance between an atom of the substrate and one of the film.", "interface_dipole_eV": "How far joining raises the film's levels against the substrate's, from where a common vacuum level puts them."}, "search": ["the learned potential PET-MAD, with D3's dispersion, relaxed 32 placings of 2 pairs of endings, and has a work of separation of 2.58 J/m² for this one", "GdTaO₄ ends, before relaxing and in one cell of its face, in O, O at 0.5 Å, GdTa at 1.3 Å, O at 2.1 Å (the cut goes through a plane of O₂, and leaves it partly filled, with O)", "VRh₃ ends, before relaxing and in one cell of its face, in VRh, Rh₂ at 1.9 Å", "the potential has no spin, and was given Y in place of Gd"], "other_endings": ["in the same DFT with VRh₃ ending in Rh₂, VRh at 1.9 Å, which ranks 1.01 J/m² behind: electron barrier 1.74 eV, hole barrier 3.86 eV, dipole +0.09 eV and work of separation 1.56 J/m², with a bare work function of 4.68 eV for VRh₃ and Rh–O nearest across (its joined cell's furthest atom, of O, moved 0.94 Å)"], "bonding": "shortest distance across 1.85 Å (V–O, the film's atom first); contacts within 1.17 times their covalent radii and 0.7 Å of both atoms' shortest: V–O 7.1 per nm² at 1.85 Å, Rh–Ta 3.6 per nm² at 2.91 Å, Rh–Gd 7.1 per nm² at 2.99–3.55 Å", "structure": {"cell_A": [[5.141, 0.0, 0.0], [0.0, 5.462, 0.0], [0.0, 0.0, 46.08]], "symbols": "O O Gd Ta O O O O Gd Ta O O O O Gd Ta O O O O Gd Ta O O O O Gd Ta O O O O Gd Ta O O O O Gd Ta O O Rh Rh V Rh Rh Rh V Rh Rh Rh V Rh Rh Rh V Rh Rh Rh V Rh Rh Rh V Rh Rh Rh V Rh Rh Rh V Rh", "substrate_atoms": 42, "positions_from_the_learned_potential_A": [[0.25, 2.74, 6.79], [3.38, 5.14, 6.97], [1.88, 1.29, 7.89], [4.48, 3.94, 7.84], [0.67, 5.08, 8.58], [3.16, 2.97, 8.92], [0.49, 2.45, 9.39], [3.1, 0.41, 9.65], [1.69, 4.16, 10.47], [4.28, 1.62, 10.48], [0.29, 0.4, 11.28], [2.93, 2.41, 11.69], [0.17, 3.02, 11.9], [2.78, 5.01, 12.32], [1.39, 1.28, 13.1], [3.96, 3.79, 13.1], [0.0, 5.01, 13.89], [2.63, 3.07, 14.38], [4.99, 2.39, 14.47], [2.47, 0.46, 14.96], [1.08, 4.18, 15.75], [3.65, 1.68, 15.75], [4.84, 0.46, 16.53], [2.32, 2.39, 17.03], [4.68, 3.07, 17.11], [2.16, 5.01, 17.61], [0.77, 1.28, 18.39], [3.34, 3.79, 18.39], [4.53, 5.01, 19.17], [2.01, 3.02, 19.63], [4.39, 2.41, 19.81], [1.85, 0.42, 20.27], [0.46, 4.15, 21.01], [3.03, 1.65, 21.02], [4.22, 0.41, 21.78], [1.69, 2.47, 22.18], [4.12, 2.97, 22.57], [1.53, 4.93, 22.95], [0.23, 1.22, 23.55], [2.71, 3.73, 23.76], [4.03, 5.04, 24.35], [2.17, 2.0, 24.57], [2.89, 0.81, 39.29], [0.32, 0.82, 39.29], [1.6, 2.18, 37.59], [1.6, 4.91, 37.5], [2.89, 0.81, 35.61], [0.31, 0.81, 35.61], [1.6, 2.18, 33.76], [1.6, 4.91, 33.76], [2.89, 0.81, 31.86], [0.32, 0.81, 31.86], [1.6, 2.15, 30.01], [1.61, 4.94, 29.98], [2.9, 0.81, 27.99], [0.32, 0.8, 28.09], [1.58, 2.29, 26.3], [1.58, 4.77, 26.23], [0.32, 3.54, 39.29], [2.89, 3.55, 39.29], [4.17, 4.91, 37.59], [4.17, 2.18, 37.5], [0.31, 3.55, 35.61], [2.88, 3.54, 35.61], [4.17, 4.91, 33.76], [4.17, 2.18, 33.76], [0.32, 3.55, 31.86], [2.89, 3.55, 31.86], [4.18, 4.95, 30.02], [4.15, 2.15, 29.98], [0.3, 3.56, 28.19], [2.88, 3.53, 28.13], [4.17, 4.84, 26.2], [4.3, 2.26, 26.2]], "relaxed_positions_A": [[0.25, 2.74, 6.79], [3.38, 5.14, 6.97], [1.88, 1.29, 7.89], [4.48, 3.94, 7.84], [0.67, 5.08, 8.58], [3.16, 2.97, 8.92], [0.49, 2.45, 9.39], [3.1, 0.41, 9.65], [1.69, 4.16, 10.47], [4.28, 1.62, 10.48], [0.29, 0.4, 11.28], [2.93, 2.41, 11.69], [0.17, 3.02, 11.9], [2.78, 5.01, 12.32], [1.39, 1.28, 13.1], [3.96, 3.79, 13.1], [0.0, 5.01, 13.89], [2.63, 3.07, 14.38], [4.99, 2.39, 14.47], [2.47, 0.46, 14.96], [1.08, 4.18, 15.75], [3.65, 1.68, 15.75], [4.84, 0.46, 16.53], [2.32, 2.39, 17.03], [4.68, 3.07, 17.11], [2.16, 5.01, 17.61], [0.77, 1.28, 18.39], [3.34, 3.79, 18.39], [4.53, 5.01, 19.17], [2.01, 3.05, 19.64], [4.38, 2.41, 19.8], [1.85, 0.45, 20.29], [0.46, 4.15, 21.05], [3.03, 1.68, 21.04], [4.19, 0.42, 21.8], [1.68, 2.47, 22.22], [4.1, 2.98, 22.55], [1.53, 4.94, 22.98], [0.23, 1.23, 23.6], [2.71, 3.74, 23.78], [4.04, 5.01, 24.37], [2.29, 2.0, 24.65], [2.86, 0.78, 39.31], [0.29, 0.78, 39.31], [1.58, 2.15, 37.61], [1.58, 4.88, 37.52], [2.86, 0.78, 35.63], [0.29, 0.78, 35.63], [1.58, 2.15, 33.78], [1.58, 4.88, 33.78], [2.86, 0.78, 31.88], [0.29, 0.78, 31.88], [1.58, 2.11, 30.01], [1.57, 4.89, 30.0], [2.88, 0.75, 28.03], [0.3, 0.79, 28.09], [1.55, 2.31, 26.32], [1.57, 4.76, 26.26], [0.29, 3.51, 39.31], [2.86, 3.51, 39.31], [4.15, 4.88, 37.61], [4.15, 2.15, 37.52], [0.29, 3.51, 35.63], [2.86, 3.51, 35.63], [4.15, 4.88, 33.78], [4.15, 2.15, 33.78], [0.29, 3.51, 31.88], [2.86, 3.51, 31.88], [4.15, 4.93, 30.03], [4.14, 2.12, 30.0], [0.27, 3.52, 28.17], [2.86, 3.49, 28.15], [4.18, 4.82, 26.2], [4.23, 2.18, 26.19]], "largest_force_eV_per_A": 0.053}, "notes_on_the_results": {"warnings": ["GdTaO₄'s bare levels, and so the dipole, are those of its partly filled plane, and may be far from a real surface's. So may the line-up, where the crystals hardly bond.", "The joined cell has rearranged, moving an atom of O in GdTaO₄ by 1.4 Å, and another search could end elsewhere."]}, "run_times": ["structure search with the learned potential PET-MAD and D3 (74 atoms): 129 s on 16 vCPUs (Intel Xeon).", "r²SCAN+rVV10 potentials and edges of a bulk crystal in our DFT code (12 atoms): 5 s on 16 vCPUs (AMD EPYC).", "HSE06 band edges of a bulk crystal in our DFT code (12 atoms): 31 s on 16 vCPUs (AMD EPYC).", "r²SCAN+rVV10 relaxation of a slab in our DFT code, 3 runs (42 to 74 atoms): 134 to 2,256 s each on 16 vCPUs (AMD EPYC).", "r²SCAN+rVV10 single point of a slab in our DFT code, 3 runs (42 to 74 atoms): 61 to 1,534 s each on 16 vCPUs (AMD EPYC).", "r²SCAN+rVV10 relaxation of a slab in our DFT code, 2 runs (32 atoms): 46 to 72 s each on 16 vCPUs (AMD EPYC, Intel Xeon).", "r²SCAN+rVV10 single point of a slab in our DFT code, 2 runs (32 atoms): 36 to 54 s each on 16 vCPUs (AMD EPYC)."]}